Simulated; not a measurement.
{"formula": "FrSbCl4", "space_group": "C2/m", "property": "Bader charges", "method": {"name": "r²SCAN+rVV10, with Bader's analysis of the density", "program": "our DFT code", "known_error": "In our tests on over 100 crystals, our DFT code's and VASP's mean charges of an element differed by 0.01 e in the median, and by about 0.3 e at most, in perchlorates, where our DFT code's match a calculation with all the electrons."}, "notes": ["Sites are numbered by element in the order of the structure's list, and are given only where an element's atoms differ by 0.05 e or more.", "A Bader charge is not an oxidation state: in a salt it's usually smaller, and in an alloy it also counts how the atoms share the space.", "Our own script averages the atoms' charges, and gives any maximum of the density on a bond between two like atoms of a non-metal or metalloid to those atoms.", "The values leave out spin–orbit coupling.", "The remaining notes are on the crystal's structure and ground state.", "Nearly all the compounds of Fr from which the hull is built are copies of like elements' compounds, so a missing competing phase is likelier than usual.", "The gap of a halide in r²SCAN+rVV10 is typically 25 to 35% too narrow, by our tests.", "With spin–orbit coupling a gap in r²SCAN+rVV10 is usually too narrow, so it needn't be nearer the real one than the gap without."], "structure": {"cell": {"a": 12.494, "b": 7.359, "c": 8.969, "beta": 115.16}, "sites": [["Fr", "4i", 0.1157, 0, 0.3702], ["Sb", "4i", 0.3852, 0, 0.1072], ["Cl", "4g", 0, 0.2431, 0], ["Cl", "4i", 0.4274, 0, 0.6508], ["Cl", "8j", 0.1788, 0.2469, 0.7577]], "relaxed_in": "r²SCAN+rVV10", "starting_structure": "a guess, made by putting other elements into another crystal's structure, with its cell estimated from like compounds, by learned potentials and a fit to DFT's volumes"}, "values": {"mean_charges_e": {"Fr": 0.89, "Sb": 1.7, "Cl": -0.65}, "charges_of_unlike_sites_e": {"Cl1": -0.66, "Cl2": -0.61, "Cl3": -0.66}, "mean_basin_volumes_Å3": {"Fr": 40.9, "Sb": 20.7, "Cl": 31.1}}, "ground_state": {"method": "r²SCAN+rVV10", "program": "our DFT code", "energy_above_hull_meV_per_atom": 11, "magnetic_order": "none"}, "run_times": {"this_property": ["Our DFT code, r²SCAN+rVV10 single point with Bader charges (12 atoms, 100 k-points): 37 s on 16 vCPUs (Intel Xeon)."]}}